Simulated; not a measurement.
{"series": "Adsorption of the hydrides of group 16 on hydroxylated monoclinic HfO₂(-111), with 2.3 terminal OH and 2.3 bridging OH per nm²", "what_changes": "the element", "about": "These values are gathered from the members' own records, and the series may have further members that aren't given here. A pair of members is compared in the methods that have both. The methods disagree on it if two put it in opposite orders, each by more than any stated margin, and it's otherwise too close to tell if one is within that margin. Signs are counted likewise. A percentage is null where the mean size is within the margin. Agreement between methods doesn't show that they're right.", "quantities": [{"quantity": "adsorption energy, in eV", "methods_and_checks": ["Plane-wave PAW DFT, with one adsorbate in a periodic slab's cell. A learned potential proposed the poses, r²SCAN+rVV10 relaxed the best, and the other functionals took its lowest structure, which they relaxed again on metals and left as it was elsewhere, so another form may be lower in them. Each value is for the lowest structure found in which the adsorbate stays whole, counted from the clean slab and the free adsorbate, and is negative for binding. A member that reacted in every start, or in effect in its lowest structure, is missing. Reactions weren't searched for and no barrier was calculated, so a member with no remark on a lower product may be only metastable too. Members can also differ in their cell, as each one's coverage shows, and unlike surfaces in their slab's thickness and in how fully they're ended."], "members": [{"member": "H2O", "note": "0.8 per nm²; O bonded to the surface's Hf at 2.29 Å, hydrogen-bonded; its class is unchecked against measurements", "r²SCAN+rVV10": -1.4, "rev-vdW-DF2": -1.23, "RPBE-D3": -1.11, "HSE06-D3": -1.31, "ωB97M-V": -1.38}, {"member": "H2S", "note": "0.8 per nm²; S bonded to the surface's Hf at 2.82 Å, hydrogen-bonded; its class is unchecked against measurements", "r²SCAN+rVV10": -0.95, "rev-vdW-DF2": -0.83, "RPBE-D3": -0.8, "HSE06-D3": -0.99, "ωB97M-V": -0.89}, {"member": "H2Se", "note": "0.8 per nm²; Se bonded to the surface's Hf at 3.03 Å; the search also met a lower product of a reaction, at -1.17 eV in r²SCAN+rVV10; its class is unchecked against measurements", "r²SCAN+rVV10": -0.74, "rev-vdW-DF2": -0.63, "RPBE-D3": -0.61, "HSE06-D3": -0.82, "ωB97M-V": -0.75}], "agreement": {"margin": 0.05, "all methods": {"on_each_member's_sign": {"agree": 3, "disagree": 0}, "on_each_pair's_order": {"agree": 3, "disagree": 0}}, "rev-vdW-DF2 against r²SCAN+rVV10": {"on_each_member's_sign": {"agree": 3, "disagree": 0}, "on_each_pair's_order": {"agree": 3, "disagree": 0}, "mean_difference": 0.133, "mean_absolute_difference_as_percent_of_the_mean_size": 12.9, "mean_absolute_difference_in_changes_between_members_as_percent_of_their_mean_size": 9.1}, "RPBE-D3 against r²SCAN+rVV10": {"on_each_member's_sign": {"agree": 3, "disagree": 0}, "on_each_pair's_order": {"agree": 3, "disagree": 0}, "mean_difference": 0.19, "mean_absolute_difference_as_percent_of_the_mean_size": 18.4, "mean_absolute_difference_in_changes_between_members_as_percent_of_their_mean_size": 24.2}, "HSE06-D3 against r²SCAN+rVV10": {"on_each_member's_sign": {"agree": 3, "disagree": 0}, "on_each_pair's_order": {"agree": 3, "disagree": 0}, "mean_difference": -0.01, "mean_absolute_difference_as_percent_of_the_mean_size": 6.8, "mean_absolute_difference_in_changes_between_members_as_percent_of_their_mean_size": 25.8}, "ωB97M-V against r²SCAN+rVV10": {"on_each_member's_sign": {"agree": 3, "disagree": 0}, "on_each_pair's_order": {"agree": 3, "disagree": 0}, "mean_difference": 0.0233, "mean_absolute_difference_as_percent_of_the_mean_size": 2.9, "mean_absolute_difference_in_changes_between_members_as_percent_of_their_mean_size": 10.6}}}]}